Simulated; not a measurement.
{"material": "BeO with Mg on 33.3% of the cation sites, stress-free", "wanted": "its permittivity, stiffness and piezoelectric constants", "series": ["Wurtzites with 16 Mg on cation sites, in a cell of 48 formula units, stress-free: the host changes", "BeO with n Mg on cation sites, in a cell of 48 formula units, stress-free: the number n changes"], "method": "Plane-wave PAW DFT, at 0 K, in a neutral periodic cell of 48 formula units, Be32Mg16O48, with a smooth cutoff centred at 570 eV. Structures were searched with the learned potential PET-MAD, and relaxed on the forces of r²SCAN+rVV10. The cations are in one fixed quasi-random arrangement. The cell's a and c are relaxed, and it keeps its hexagonal shape.", "phases": {"wurtzite": {"not_found": "It had 1 of its 24 columns turn over. It ended with a mean buckling of 0.49 Å, 0 columns flat, and its atoms 0.17 Å rms sideways from their sites."}}, "run_times": ["one phase's search with PET-MAD, and its r²SCAN+rVV10 relaxations, 2 runs (96 atoms): 205 to 399 s each on 8 vCPUs (AMD EPYC, Intel Xeon)."]}